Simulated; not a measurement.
{"material": "Fm-3m Mg₂Si(111) on F-43m VFeSb(110)", "family": "junctions of semiconductors and insulators", "design": {"substrate": "VFeSb", "film": "Mg2Si", "fit": 1}, "method": "One abrupt interface between two stoichiometric slabs in vacuum, at 0 K, with the film strained to the substrate. Indices are on the axes of each space group's standard setting. Each crystal was relaxed beforehand in r²SCAN+rVV10 in VASP. The learned potential PET-MAD ranked its faces and endings, and with D3 chose the arrangement, and but for magnetic metals and some other magnets set the film's thinning and inner displacements and each slab's far face, which DFT holds as they are. r²SCAN+rVV10 in our DFT code (PAW, 480 eV, dipole correction) relaxed up to 6 Å on each side of the interface, and the same atoms of each slab alone, for up to three pairs of endings. The values are those of the pair with the highest work of separation less the cost of its two cuts, which is the potential's less what the bare slabs gain in DFT. Band edges are those of the unstrained bulk crystals in HSE06, plus any spin–orbit shift from r²SCAN in VASP, lined up by the atoms' potentials in each slab's middle, and followed to the interface along any field there.", "check_against_measurements": {"summary": "The valence offsets were compared with published measurements on 103 pairs, whatever face was measured, and the conduction offsets on 40, many of them derived from measured gaps. They were 0.91 and 0.93 eV off (root mean square). Half of the valence offsets were within 0.38 eV, but 19 missed by over 1 eV, and the worst by 3.9 eV. Sorted afterwards, those with a face that is said to be made neutral by a partly filled plane, or with a warning of a field, did no better than predicting no change, and those with a gap of over 6 eV were about 1.2 eV off. The work and the dipole are unchecked. About a fifth of the library was added after this comparison: most of its magnets, ordered alloys and semimetals, every crystal of over 24 atoms, and those with Pr, Nd or a noble gas.", "properties": {"valence offset": {"bar": "missed, with a mean error in a change of 0.92 eV, against a bar of 0.35 and 1.76 for predicting no change", "least_change_taken_as_resolved": "0.95 eV"}, "conduction offset": {"bar": "missed, with a mean error in a change of 0.70 eV, against a bar of 0.35 and 1.42 for predicting no change", "least_change_taken_as_resolved": "0.95 eV"}}}, "known_limit": "Our DFT code often warns that a k-mesh, which is shifted off Γ, lacks the crystal's symmetry. For 107 bulk crystals with that warning, the HSE06 gaps were within 0.1 eV of VASP's. Its effect on the slabs is untested.", "warnings": ["Nothing tests how far the two crystals would react in time, or whether this interface could be grown. Other faces, endings or oxygen contents can give very different values."], "caution": "Some of these results are doubtful; see the notes after them.", "substrate": {"formula": "VFeSb", "space_group": "F-43m", "lattice_lengths_A": [5.738, 5.738, 5.738], "face": "(110)", "cells_in_the_ending": 1, "outer_planes_before_relaxing": "VFeSb, VFeSb at 2.0 Å", "on_the_relaxed_bare_face": "each element's outermost atom lies at a depth of 0.0 Å for Sb, 0.4 Å for Fe and 0.5 Å for V", "hse06_gap_eV": 1.44, "r2scan_rvv10_gap_without_spin_orbit_coupling_eV": 0.6, "spin_orbit_coupling_included": true, "bare_ionisation_energy_eV": 4.92, "bare_electron_affinity_eV": 3.48}, "film": {"formula": "Mg2Si", "space_group": "Fm-3m", "lattice_lengths_A": [6.322, 6.322, 6.322], "face": "(111)", "cells_in_the_ending": 1, "outer_planes_before_relaxing": "Mg, Si at 0.9 Å, Mg at 1.8 Å", "on_the_relaxed_bare_face": "each element's outermost atom lies at a depth of 0.0 Å for Mg and 0.6 Å for Si", "note": "The lattice lengths are the unstrained crystal's, and the bare levels the strained film's.", "hse06_gap_eV": 0.54, "r2scan_rvv10_gap_without_spin_orbit_coupling_eV": 0.4, "spin_orbit_coupling_included": false, "bare_ionisation_energy_eV": 3.79, "bare_electron_affinity_eV": 3.25}, "fit": "5 cells of Mg₂Si(111) on 4 of VFeSb(110), with [1-21] along [1-10], in 93.1 Å² and 237 atoms; the film is strained by +4.8% and +2.7% in the plane and −1.4% along its normal", "values": {"valence_offset_eV": 0.18, "conduction_offset_eV": -0.72, "work_of_separation_J_per_m2": 1.65, "shortest_distance_across_A": 2.44, "interface_dipole_eV": -0.95, "alignment": "straddling (type I), with the lower conduction edge in Mg₂Si and the higher valence edge in Mg₂Si"}, "standard_errors": {}, "definitions": {"valence_offset_eV": "The film's valence edge less the substrate's.", "conduction_offset_eV": "The film's conduction edge less the substrate's.", "work_of_separation_J_per_m2": "The energy to part the interface into two relaxed slabs, with the film still strained.", "shortest_distance_across_A": "The shortest distance between an atom of the substrate and one of the film.", "interface_dipole_eV": "How far joining raises the film's levels against the substrate's, from where a common vacuum level puts them."}, "search": ["the learned potential PET-MAD, with D3's dispersion, relaxed 32 placings, and has a work of separation of 1.81 J/m² for this one", "VFeSb ends, before relaxing and in one cell of its face, in VFeSb, VFeSb at 2.0 Å", "Mg₂Si ends, before relaxing and in one cell of its face, in Mg, Si at 0.9 Å, Mg at 1.8 Å"], "other_endings": [], "bonding": "shortest distance across 2.44 Å (Si–Fe, the film's atom first); contacts within 1.17 times their covalent radii and 0.7 Å of both atoms' shortest: Si–Fe 3.2 per nm² at 2.44–2.63 Å, Mg–Fe 5.4 per nm² at 2.47–2.85 Å, Si–V 3.2 per nm² at 2.58–2.79 Å, Si–Sb 1.1 per nm² at 2.76 Å, Mg–V 8.6 per nm² at 2.82–3.36 Å, Mg–Sb 6.4 per nm² at 2.82–3.26 Å", "structure": {"cell_A": [[-8.115, 0.0, 0.0], [-4.058, -11.477, 0.0], [0.0, 0.0, 60.48]], "symbols": "V Fe Sb V Fe Sb V Fe Sb V Fe Sb V Fe Sb V Fe Sb V Fe Sb V Fe Sb V Fe Sb V Fe Sb V Fe Sb V Fe Sb V Fe Sb V Fe Sb V Fe Sb V Fe Sb V Fe Sb V Fe Sb V Fe Sb V Fe Sb V Fe Sb V Fe Sb V Fe Sb V Fe Sb V Fe Sb V Fe Sb V Fe Sb V Fe Sb V Fe Sb V Fe Sb V Fe Sb V Fe Sb V Fe Sb V Fe Sb V Fe Sb V Fe Sb V Fe Sb V Fe Sb V Fe Sb V Fe Sb V Fe Sb V Fe Sb V Fe Sb V Fe Sb Mg Si Mg Mg Si Mg Mg Si Mg Mg Si Mg Mg Si Mg Mg Si Mg Mg Si Mg Mg Si Mg Mg Si Mg Mg Si Mg Mg Si Mg Mg Si Mg Mg Si Mg Mg Si Mg Mg Si Mg Mg Si Mg Mg Si Mg Mg Si Mg Mg Si Mg Mg Si Mg Mg Si Mg Mg Si Mg Mg Si Mg Mg Si Mg Mg Si Mg Mg Si Mg Mg Si Mg Mg Si Mg Mg Si Mg Mg Si Mg Mg Si Mg Mg Si Mg Mg Si Mg Mg Si Mg Mg Si Mg", "substrate_atoms": 132, "positions_from_the_learned_potential_A": [[-8.12, -5.89, 8.1], [-6.09, -1.53, 8.11], [-8.12, -3.06, 7.68], [-6.09, -2.89, 9.8], [-8.12, -4.39, 9.88], [-6.09, -5.76, 10.02], [-8.11, -5.78, 12.0], [-6.09, -1.47, 12.02], [-8.12, -2.91, 11.9], [-6.09, -2.87, 13.98], [-8.12, -4.3, 13.98], [-6.09, -5.74, 13.98], [-8.12, -5.74, 16.01], [-6.09, -1.43, 16.01], [-8.12, -2.87, 16.01], [-6.09, -2.87, 18.04], [-8.12, -4.3, 18.04], [-6.09, -5.74, 18.04], [-8.12, -5.74, 20.07], [-6.09, -1.43, 20.07], [-8.12, -2.87, 20.07], [-6.09, -2.87, 22.1], [-8.12, -4.3, 22.1], [-6.09, -5.74, 22.1], [-8.08, -5.73, 24.15], [-6.08, -1.48, 24.05], [-8.14, -2.87, 24.11], [-6.1, -2.88, 26.08], [-8.12, -4.37, 26.09], [-6.03, -5.79, 26.27], [-8.2, -5.78, 28.09], [-6.14, -1.39, 27.86], [-8.04, -3.01, 28.18], [-4.06, -5.89, 8.1], [-2.03, -1.53, 8.11], [-4.06, -3.06, 7.68], [-2.03, -2.89, 9.8], [-4.06, -4.39, 9.88], [-10.15, -5.76, 10.02], [-4.06, -5.78, 12.0], [-2.03, -1.47, 12.02], [-4.06, -2.91, 11.9], [-2.03, -2.87, 13.98], [-4.06, -4.3, 13.98], [-2.03, -5.74, 13.98], [-4.06, -5.74, 16.01], [-2.03, -1.43, 16.01], [-4.06, -2.87, 16.01], [-2.03, -2.87, 18.04], [-4.06, -4.3, 18.04], [-2.03, -5.74, 18.04], [-4.06, -5.74, 20.07], [-2.03, -1.43, 20.07], [-4.06, -2.87, 20.07], [-2.03, -2.87, 22.1], [-4.06, -4.3, 22.1], [-2.03, -5.74, 22.1], [-4.09, -5.73, 24.13], [-2.05, -1.43, 24.15], [-4.05, -2.88, 24.13], [-2.02, -2.89, 26.18], [-4.06, -4.28, 26.18], [-2.09, -5.73, 26.13], [-4.02, -5.92, 28.41], [-1.98, -1.36, 28.38], [-4.13, -2.81, 28.18], [-4.06, -0.15, 8.1], [-6.09, -7.27, 8.11], [-8.12, -8.8, 7.68], [-6.09, -8.63, 9.8], [-8.12, -10.12, 9.88], [-2.03, -0.03, 10.02], [-4.06, -0.04, 12.0], [-6.09, -7.21, 12.02], [-8.12, -8.65, 11.9], [-6.09, -8.61, 13.98], [-8.12, -10.04, 13.98], [-2.03, 0.0, 13.98], [-4.06, 0.0, 16.01], [-6.09, -7.17, 16.01], [-8.12, -8.61, 16.01], [-6.09, -8.61, 18.04], [-8.12, -10.04, 18.04], [-2.03, 0.0, 18.04], [-4.06, 0.0, 20.07], [-6.09, -7.17, 20.07], [-8.12, -8.61, 20.07], [-6.09, -8.61, 22.1], [-8.12, -10.04, 22.1], [-2.03, 0.0, 22.1], [-4.03, -0.0, 24.1], [-6.06, -7.14, 24.15], [-8.08, -8.59, 24.11], [-6.03, -8.66, 26.17], [-8.13, -10.02, 26.14], [-2.09, -0.05, 26.24], [-4.3, -0.02, 28.22], [-5.89, -7.29, 28.33], [-8.11, -8.59, 28.16], [-8.12, -0.15, 8.1], [-10.14, -7.27, 8.11], [-4.06, -8.8, 7.68], [-10.14, -8.63, 9.8], [-4.06, -10.12, 9.88], [-6.09, -0.03, 10.02], [-8.11, -0.04, 12.0], [-10.15, -7.21, 12.02], [-4.06, -8.65, 11.9], [-10.14, -8.61, 13.98], [-4.06, -10.04, 13.98], [-6.09, 0.0, 13.98], [0.0, 0.0, 16.01], [-10.14, -7.17, 16.01], [-4.06, -8.61, 16.01], [-10.14, -8.61, 18.04], [-4.06, -10.04, 18.04], [-6.09, 0.0, 18.04], [0.0, 0.0, 20.07], [-10.14, -7.17, 20.07], [-4.06, -8.61, 20.07], [-10.14, -8.61, 22.1], [-4.06, -10.04, 22.1], [-6.09, 0.0, 22.1], [-4.11, -11.47, 24.11], [-10.13, -7.2, 24.12], [-4.06, -8.59, 24.1], [-10.1, -8.57, 26.1], [-4.13, -10.08, 26.04], [-10.16, -11.41, 25.98], [-8.07, -0.19, 28.14], [-10.12, -7.04, 28.22], [-3.89, -8.83, 28.15], [-7.71, -3.5, 52.8], [-5.0, -3.51, 52.22], [-6.35, -5.8, 51.24], [-4.99, -3.51, 49.46], [-6.34, -5.8, 48.55], [-7.69, -3.51, 47.69], [-6.34, -5.8, 45.86], [-7.69, -3.51, 44.97], [-4.99, -3.51, 44.09], [-7.69, -3.51, 42.26], [-4.98, -3.51, 41.38], [-6.34, -5.8, 40.49], [-4.98, -3.51, 38.66], [-6.34, -5.8, 37.78], [-7.69, -3.51, 36.89], [-6.34, -5.8, 35.06], [-7.7, -3.52, 34.19], [-4.94, -3.49, 33.38], [-7.68, -3.43, 31.56], [-4.89, -3.58, 30.7], [-6.44, -5.65, 30.21], [-3.65, -5.8, 52.8], [-9.06, -5.8, 52.22], [-10.4, -8.1, 51.24], [-9.04, -5.8, 49.46], [-10.4, -8.1, 48.55], [-3.63, -5.8, 47.69], [-10.39, -8.1, 45.86], [-3.63, -5.8, 44.97], [-9.04, -5.8, 44.09], [-3.63, -5.8, 42.26], [-9.04, -5.8, 41.38], [-10.4, -8.1, 40.49], [-9.04, -5.8, 38.66], [-10.39, -8.1, 37.78], [-3.63, -5.8, 36.89], [-10.39, -8.1, 35.06], [-3.61, -5.8, 34.23], [-9.03, -5.84, 33.21], [-3.62, -5.76, 31.6], [-9.2, -5.97, 30.4], [-10.43, -8.27, 30.45], [-11.77, -10.39, 52.8], [-9.06, -10.39, 52.22], [-6.35, -1.21, 51.24], [-9.04, -10.39, 49.46], [-6.34, -1.21, 48.55], [-11.75, -10.39, 47.69], [-6.34, -1.21, 45.86], [-11.75, -10.39, 44.97], [-9.04, -10.39, 44.09], [-11.75, -10.39, 42.26], [-9.04, -10.39, 41.38], [-6.34, -1.21, 40.49], [-9.04, -10.39, 38.66], [-6.34, -1.21, 37.78], [-11.75, -10.39, 36.89], [-6.34, -1.21, 35.06], [-11.75, -10.38, 34.16], [-9.07, -10.44, 33.23], [-3.92, -10.37, 31.52], [-8.83, -10.42, 30.51], [-6.25, -1.16, 30.31], [-7.71, -8.1, 52.8], [-5.0, -8.1, 52.22], [-6.35, -10.39, 51.24], [-4.99, -8.1, 49.46], [-6.34, -10.39, 48.55], [-7.69, -8.1, 47.69], [-6.34, -10.39, 45.86], [-7.69, -8.1, 44.97], [-4.99, -8.1, 44.09], [-7.69, -8.1, 42.26], [-4.98, -8.1, 41.38], [-6.34, -10.39, 40.49], [-4.98, -8.1, 38.66], [-6.34, -10.39, 37.78], [-7.69, -8.1, 36.89], [-6.34, -10.39, 35.06], [-7.71, -8.11, 34.21], [-5.01, -8.03, 33.34], [-7.59, -8.17, 31.56], [-5.08, -7.88, 30.61], [-6.16, -10.26, 29.6], [-3.65, -1.21, 52.8], [-0.95, -1.21, 52.22], [-2.29, -3.51, 51.24], [-0.93, -1.21, 49.46], [-2.28, -3.51, 48.55], [-3.63, -1.21, 47.69], [-2.28, -3.51, 45.86], [-3.63, -1.21, 44.97], [-0.93, -1.21, 44.09], [-3.63, -1.21, 42.26], [-0.93, -1.21, 41.38], [-2.28, -3.51, 40.49], [-0.93, -1.21, 38.66], [-2.28, -3.51, 37.78], [-3.63, -1.21, 36.89], [-2.28, -3.51, 35.06], [-3.62, -1.21, 34.17], [-0.94, -1.21, 33.29], [-3.44, -1.14, 31.41], [-0.88, -1.13, 30.5], [-2.13, -3.59, 30.0]], "relaxed_positions_A": [[-8.12, -5.89, 8.1], [-6.09, -1.53, 8.11], [-8.12, -3.06, 7.68], [-6.09, -2.89, 9.8], [-8.12, -4.39, 9.88], [-6.09, -5.76, 10.02], [-8.11, -5.78, 12.0], [-6.09, -1.47, 12.02], [-8.12, -2.91, 11.9], [-6.09, -2.87, 13.98], [-8.12, -4.3, 13.98], [-6.09, -5.74, 13.98], [-8.12, -5.74, 16.01], [-6.09, -1.43, 16.01], [-8.12, -2.87, 16.01], [-6.09, -2.87, 18.04], [-8.12, -4.3, 18.04], [-6.09, -5.74, 18.04], [-8.12, -5.74, 20.07], [-6.09, -1.43, 20.07], [-8.12, -2.87, 20.07], [-6.09, -2.87, 22.1], [-8.12, -4.3, 22.1], [-6.09, -5.74, 22.1], [-8.1, -5.73, 24.15], [-6.08, -1.46, 24.07], [-8.13, -2.86, 24.12], [-6.1, -2.86, 26.09], [-8.14, -4.36, 26.13], [-6.04, -5.75, 26.26], [-8.2, -5.72, 28.11], [-6.14, -1.35, 27.87], [-8.02, -2.95, 28.18], [-4.06, -5.89, 8.1], [-2.03, -1.53, 8.11], [-4.06, -3.06, 7.68], [-2.03, -2.89, 9.8], [-4.06, -4.39, 9.88], [-10.15, -5.76, 10.02], [-4.06, -5.78, 12.0], [-2.03, -1.47, 12.02], [-4.06, -2.91, 11.9], [-2.03, -2.87, 13.98], [-4.06, -4.3, 13.98], [-2.03, -5.74, 13.98], [-4.06, -5.74, 16.01], [-2.03, -1.43, 16.01], [-4.06, -2.87, 16.01], [-2.03, -2.87, 18.04], [-4.06, -4.3, 18.04], [-2.03, -5.74, 18.04], [-4.06, -5.74, 20.07], [-2.03, -1.43, 20.07], [-4.06, -2.87, 20.07], [-2.03, -2.87, 22.1], [-4.06, -4.3, 22.1], [-2.03, -5.74, 22.1], [-4.08, -5.72, 24.14], [-2.04, -1.41, 24.16], [-4.05, -2.87, 24.13], [-2.02, -2.88, 26.21], [-4.06, -4.25, 26.2], [-2.1, -5.72, 26.16], [-4.05, -5.89, 28.44], [-1.99, -1.35, 28.36], [-4.14, -2.76, 28.19], [-4.06, -0.15, 8.1], [-6.09, -7.27, 8.11], [-8.12, -8.8, 7.68], [-6.09, -8.63, 9.8], [-8.12, -10.12, 9.88], [-2.03, -0.03, 10.02], [-4.06, -0.04, 12.0], [-6.09, -7.21, 12.02], [-8.12, -8.65, 11.9], [-6.09, -8.61, 13.98], [-8.12, -10.04, 13.98], [-2.03, 0.0, 13.98], [-4.06, 0.0, 16.01], [-6.09, -7.17, 16.01], [-8.12, -8.61, 16.01], [-6.09, -8.61, 18.04], [-8.12, -10.04, 18.04], [-2.03, 0.0, 18.04], [-4.06, 0.0, 20.07], [-6.09, -7.17, 20.07], [-8.12, -8.61, 20.07], [-6.09, -8.61, 22.1], [-8.12, -10.04, 22.1], [-2.03, 0.0, 22.1], [-4.03, 0.01, 24.1], [-6.06, -7.13, 24.16], [-8.08, -8.58, 24.11], [-6.03, -8.64, 26.16], [-8.13, -9.98, 26.14], [-2.09, -0.01, 26.24], [-4.31, 0.01, 28.2], [-5.87, -7.23, 28.31], [-8.12, -8.51, 28.14], [-8.12, -0.15, 8.1], [-10.14, -7.27, 8.11], [-4.06, -8.8, 7.68], [-10.14, -8.63, 9.8], [-4.06, -10.12, 9.88], [-6.09, -0.03, 10.02], [-8.11, -0.04, 12.0], [-10.15, -7.21, 12.02], [-4.06, -8.65, 11.9], [-10.14, -8.61, 13.98], [-4.06, -10.04, 13.98], [-6.09, 0.0, 13.98], [0.0, 0.0, 16.01], [-10.14, -7.17, 16.01], [-4.06, -8.61, 16.01], [-10.14, -8.61, 18.04], [-4.06, -10.04, 18.04], [-6.09, 0.0, 18.04], [0.0, 0.0, 20.07], [-10.14, -7.17, 20.07], [-4.06, -8.61, 20.07], [-10.14, -8.61, 22.1], [-4.06, -10.04, 22.1], [-6.09, 0.0, 22.1], [-4.11, -11.47, 24.11], [-10.14, -7.18, 24.15], [-4.06, -8.58, 24.1], [-10.11, -8.55, 26.1], [-4.11, -10.06, 26.06], [-10.15, -11.38, 25.98], [-8.05, -0.13, 28.1], [-10.14, -6.99, 28.27], [-3.88, -8.79, 28.15], [-7.71, -3.52, 52.89], [-5.0, -3.52, 52.3], [-6.35, -5.82, 51.33], [-4.99, -3.52, 49.55], [-6.34, -5.82, 48.63], [-7.69, -3.52, 47.77], [-6.34, -5.82, 45.94], [-7.69, -3.52, 45.06], [-4.98, -3.52, 44.17], [-7.69, -3.52, 42.34], [-4.98, -3.52, 41.46], [-6.34, -5.82, 40.58], [-4.98, -3.52, 38.75], [-6.34, -5.82, 37.86], [-7.69, -3.52, 36.98], [-6.34, -5.82, 35.15], [-7.68, -3.53, 34.23], [-4.93, -3.51, 33.43], [-7.7, -3.44, 31.55], [-4.85, -3.6, 30.72], [-6.41, -5.69, 30.29], [-3.65, -5.82, 52.89], [-9.06, -5.82, 52.3], [-10.4, -8.11, 51.33], [-9.04, -5.82, 49.55], [-10.39, -8.11, 48.63], [-3.63, -5.82, 47.77], [-10.39, -8.11, 45.94], [-3.63, -5.82, 45.06], [-9.04, -5.82, 44.17], [-3.63, -5.82, 42.34], [-9.04, -5.82, 41.46], [-10.39, -8.11, 40.58], [-9.04, -5.82, 38.75], [-10.39, -8.11, 37.86], [-3.63, -5.82, 36.98], [-10.39, -8.11, 35.15], [-3.6, -5.81, 34.3], [-9.02, -5.87, 33.28], [-3.59, -5.78, 31.63], [-9.17, -5.97, 30.49], [-10.39, -8.3, 30.47], [-11.77, -10.41, 52.89], [-9.06, -10.41, 52.3], [-6.35, -1.23, 51.33], [-9.04, -10.41, 49.55], [-6.34, -1.23, 48.63], [-11.75, -10.41, 47.77], [-6.34, -1.23, 45.94], [-11.75, -10.41, 45.06], [-9.04, -10.41, 44.17], [-11.75, -10.41, 42.34], [-9.04, -10.41, 41.46], [-6.34, -1.23, 40.58], [-9.04, -10.41, 38.75], [-6.34, -1.23, 37.86], [-11.75, -10.41, 36.98], [-6.34, -1.23, 35.15], [-11.75, -10.39, 34.23], [-9.06, -10.47, 33.28], [-3.95, -10.36, 31.57], [-8.79, -10.45, 30.56], [-6.25, -1.15, 30.33], [-7.71, -8.11, 52.89], [-5.0, -8.11, 52.3], [-6.35, -10.41, 51.33], [-4.99, -8.11, 49.55], [-6.34, -10.41, 48.63], [-7.69, -8.11, 47.77], [-6.34, -10.41, 45.94], [-7.69, -8.11, 45.06], [-4.98, -8.11, 44.17], [-7.69, -8.11, 42.34], [-4.98, -8.11, 41.46], [-6.34, -10.41, 40.58], [-4.98, -8.11, 38.75], [-6.34, -10.41, 37.86], [-7.69, -8.11, 36.98], [-6.34, -10.41, 35.15], [-7.71, -8.13, 34.28], [-5.01, -8.02, 33.4], [-7.56, -8.22, 31.6], [-5.06, -7.89, 30.68], [-6.16, -10.25, 29.57], [-3.65, -1.23, 52.89], [-0.95, -1.23, 52.3], [-2.29, -3.52, 51.33], [-0.93, -1.23, 49.55], [-2.28, -3.52, 48.63], [-3.63, -1.23, 47.77], [-2.28, -3.52, 45.94], [-3.63, -1.23, 45.06], [-0.93, -1.23, 44.17], [-3.63, -1.23, 42.34], [-0.93, -1.23, 41.46], [-2.28, -3.52, 40.58], [-0.93, -1.23, 38.75], [-2.28, -3.52, 37.86], [-3.63, -1.23, 36.98], [-2.28, -3.52, 35.15], [-3.62, -1.23, 34.25], [-0.94, -1.22, 33.34], [-3.44, -1.17, 31.46], [-0.89, -1.12, 30.53], [-2.11, -3.61, 29.96]], "largest_force_eV_per_A": 0.052}, "notes_on_the_results": {"warnings": ["The slab of VFeSb carries a field, by which its levels are put 0.23 eV lower at the interface than in its middle. The values are less sure for that.", "Alone, the slab of VFeSb has states deep in its gap, as a face that isn't fully reconstructed does. Its bare levels, the dipole and the work may therefore be far from a real surface's, and so may the line-up where the crystals hardly bond.", "The joined cell has next to no gap in r²SCAN, so the offsets depend on how the states there are filled."]}, "run_times": ["structure search with the learned potential PET-MAD and D3 (237 atoms): 514 s on 16 vCPUs (AMD EPYC).", "r²SCAN+rVV10 potentials and edges of a bulk crystal in our DFT code, 2 runs (3 atoms): 5 to 7 s each on 16 vCPUs (AMD EPYC, Intel Xeon).", "HSE06 band edges of a bulk crystal in our DFT code, 2 runs (3 atoms): 7 to 13 s each on 16 vCPUs (AMD EPYC).", "r²SCAN+rVV10 relaxation of a slab in our DFT code, 3 runs (105 to 237 atoms): 75 to 1,137 s each on 16 vCPUs (Intel Xeon).", "r²SCAN+rVV10 single point of a slab in our DFT code, 3 runs (105 to 237 atoms): 207 to 938 s each on 16 vCPUs (Intel Xeon)."]}